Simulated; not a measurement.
{"material": "Fd-3m Ge(110) on P-4m2 Si₃Ge(112) [diamond structure (110)]", "family": "junctions of semiconductors and insulators", "design": {"substrate": "Si3Ge", "film": "Ge", "fit": 1}, "method": "One abrupt interface between two stoichiometric slabs in vacuum, at 0 K, with the film strained to the substrate. Indices are on the axes of each space group's standard setting. Each crystal was relaxed beforehand in r²SCAN+rVV10 in VASP. The learned potential PET-MAD ranked its faces and endings, and with D3 chose the arrangement, and but for magnetic metals and some other magnets set the film's thinning and inner displacements and each slab's far face, which DFT holds as they are. r²SCAN+rVV10 in our DFT code (PAW, 480 eV, dipole correction) relaxed up to 6 Å on each side of the interface, and the same atoms of each slab alone, for up to three pairs of endings. The values are those of the pair with the highest work of separation less the cost of its two cuts, which is the potential's less what the bare slabs gain in DFT. Band edges are those of the unstrained bulk crystals in HSE06, plus any spin–orbit shift from r²SCAN in VASP, lined up by the atoms' potentials in each slab's middle, and followed to the interface along any field there.", "check_against_measurements": {"summary": "The valence offsets were compared with published measurements on 103 pairs, whatever face was measured, and the conduction offsets on 40, many of them derived from measured gaps. They were 0.91 and 0.93 eV off (root mean square). Half of the valence offsets were within 0.38 eV, but 19 missed by over 1 eV, and the worst by 3.9 eV. Sorted afterwards, those with a face that is said to be made neutral by a partly filled plane, or with a warning of a field, did no better than predicting no change, and those with a gap of over 6 eV were about 1.2 eV off. The work and the dipole are unchecked. About a fifth of the library was added after this comparison: most of its magnets, ordered alloys and semimetals, every crystal of over 24 atoms, and those with Pr, Nd or a noble gas.", "properties": {"valence offset": {"bar": "missed, with a mean error in a change of 0.92 eV, against a bar of 0.35 and 1.76 for predicting no change", "least_change_taken_as_resolved": "0.95 eV"}, "conduction offset": {"bar": "missed, with a mean error in a change of 0.70 eV, against a bar of 0.35 and 1.42 for predicting no change", "least_change_taken_as_resolved": "0.95 eV"}}}, "known_limit": "Our DFT code often warns that a k-mesh, which is shifted off Γ, lacks the crystal's symmetry. For 107 bulk crystals with that warning, the HSE06 gaps were within 0.1 eV of VASP's. Its effect on the slabs is untested.", "warnings": ["Si₃Ge is a small ordered cell, which stands for a crystal whose mixed atoms are usually disordered. Its gap and band edges may differ from a random one's by a few tenths of an eV.", "Nothing tests how far the two crystals would react in time, or whether this interface could be grown. Other faces, endings or oxygen contents can give very different values."], "caution": "Some of these results are doubtful; see the notes after them.", "substrate": {"formula": "Si3Ge", "space_group": "P-4m2", "lattice_lengths_A": [3.868, 3.868, 5.496], "face": "(112)", "cells_in_the_ending": 1, "outer_planes_before_relaxing": "Si₃Ge, Si₃Ge at 2.0 Å", "on_the_relaxed_bare_face": "each element's outermost atom lies at a depth of 0.0 Å for Ge and 0.3 Å for Si", "hse06_gap_eV": 0.82, "r2scan_rvv10_gap_without_spin_orbit_coupling_eV": 0.47, "spin_orbit_coupling_included": true, "bare_ionisation_energy_eV": 5.23, "bare_electron_affinity_eV": 4.41}, "film": {"formula": "Ge", "space_group": "Fd-3m", "lattice_lengths_A": [5.658, 5.658, 5.658], "face": "(110)", "cells_in_the_ending": 1, "outer_planes_before_relaxing": "Ge₂, Ge₂ at 2.0 Å", "note": "The lattice lengths are the unstrained crystal's, and the bare levels the strained film's.", "hse06_gap_eV": 0.67, "r2scan_rvv10_gap_without_spin_orbit_coupling_eV": 0.44, "spin_orbit_coupling_included": true, "bare_ionisation_energy_eV": 4.74, "bare_electron_affinity_eV": 4.07}, "fit": "2 cells of Ge(110) on 1 of Si₃Ge(112), with [001] along [1-10], in 42.4 Å² and 100 atoms; the film is strained by −3.1% and −3.3% in the plane and +2.4% along its normal", "values": {"valence_offset_eV": 0.65, "conduction_offset_eV": 0.5, "work_of_separation_J_per_m2": 3.09, "shortest_distance_across_A": 2.39, "interface_dipole_eV": 0.16, "alignment": "staggered (type II), with the lower conduction edge in Si₃Ge and the higher valence edge in Ge"}, "standard_errors": {}, "definitions": {"valence_offset_eV": "The film's valence edge less the substrate's.", "conduction_offset_eV": "The film's conduction edge less the substrate's.", "work_of_separation_J_per_m2": "The energy to part the interface into two relaxed slabs, with the film still strained.", "shortest_distance_across_A": "The shortest distance between an atom of the substrate and one of the film.", "interface_dipole_eV": "How far joining raises the film's levels against the substrate's, from where a common vacuum level puts them."}, "search": ["the learned potential PET-MAD, with D3's dispersion, relaxed 32 placings, and has a work of separation of 3.08 J/m² for this one", "Si₃Ge ends, before relaxing and in one cell of its face, in Si₃Ge, Si₃Ge at 2.0 Å", "Ge ends, before relaxing and in one cell of its face, in Ge₂, Ge₂ at 2.0 Å", "Si₃Ge's indices are on its ordered cell's axes, and its (112) is the (110) face of its parent diamond structure", "the far face of Si₃Ge, away from the interface, is capped with hydrogen, which the count of atoms includes", "the far face of Ge, away from the interface, is capped with hydrogen, which the count of atoms includes"], "other_endings": [], "bonding": "shortest distance across 2.39 Å (Ge–Si, the film's atom first); contacts within 1.17 times their covalent radii and 0.7 Å of both atoms' shortest: Ge–Si 7.1 per nm² at 2.39 Å, Ge–Ge 2.4 per nm² at 2.43 Å", "structure": {"cell_A": [[5.47, 0.0, 0.0], [0.0, 7.754, 0.0], [0.0, 0.0, 60.48]], "symbols": "Si Ge Si Si Si Ge Si Si Si Ge Si Si Si Ge Si Si Si Ge Si Si Si Ge Si Si Si Ge Si Si Si Ge Si Si Si Ge Si Si Si Ge Si Si Si Ge Si Si Si Ge Si Si H H H H Ge Ge Ge Ge Ge Ge Ge Ge Ge Ge Ge Ge Ge Ge Ge Ge Ge Ge Ge Ge Ge Ge H H Ge Ge Ge Ge Ge Ge Ge Ge Ge Ge Ge Ge Ge Ge Ge Ge Ge Ge Ge Ge Ge Ge H H", "substrate_atoms": 52, "positions_from_the_learned_potential_A": [[1.41, 3.8, 8.38], [2.72, 5.78, 8.4], [2.72, 1.87, 8.41], [1.35, 7.72, 8.42], [4.11, 1.85, 10.3], [0.01, 3.82, 10.31], [5.47, 7.69, 10.33], [4.1, 5.77, 10.33], [1.37, 7.66, 12.23], [2.73, 1.87, 12.25], [2.74, 5.75, 12.26], [1.37, 3.84, 12.27], [4.1, 5.72, 14.17], [0.0, 7.68, 14.19], [0.0, 3.8, 14.19], [4.1, 1.89, 14.21], [1.37, 3.79, 16.11], [2.74, 5.75, 16.13], [2.74, 1.88, 16.13], [1.37, 7.71, 16.15], [4.1, 1.86, 18.05], [0.0, 3.82, 18.07], [0.0, 7.7, 18.07], [4.1, 5.78, 18.08], [1.37, 7.69, 19.98], [2.74, 1.89, 20.0], [2.74, 5.77, 20.0], [1.37, 3.85, 20.02], [4.1, 5.76, 21.92], [0.0, 7.72, 21.94], [0.0, 3.84, 21.94], [4.1, 1.92, 21.96], [1.37, 3.83, 23.86], [2.74, 5.79, 23.88], [2.74, 1.91, 23.88], [1.37, 7.75, 23.9], [4.1, 1.88, 25.79], [5.47, 3.84, 25.82], [5.47, 7.72, 25.81], [4.1, 5.81, 25.84], [1.37, 7.69, 27.72], [2.73, 1.9, 27.75], [2.73, 5.78, 27.75], [1.37, 3.87, 27.77], [4.09, 5.75, 29.66], [5.45, 7.71, 29.66], [5.46, 3.85, 29.67], [4.13, 1.93, 29.69], [0.53, 3.8, 7.17], [3.62, 5.8, 7.16], [3.58, 1.84, 7.19], [0.48, 7.72, 7.2], [2.75, 1.9, 52.12], [1.35, 7.72, 52.12], [0.03, 7.71, 50.09], [4.08, 1.9, 50.09], [2.76, 1.9, 48.04], [1.35, 7.71, 48.04], [0.03, 7.71, 46.0], [4.08, 1.9, 46.0], [2.76, 1.9, 43.95], [1.35, 7.71, 43.95], [0.03, 7.71, 41.9], [4.08, 1.9, 41.9], [2.76, 1.9, 39.85], [1.35, 7.71, 39.85], [0.03, 7.71, 37.8], [4.08, 1.9, 37.8], [2.76, 1.9, 35.76], [1.35, 7.71, 35.76], [0.03, 7.72, 33.71], [4.08, 1.9, 33.71], [2.77, 1.91, 31.65], [1.36, 7.71, 31.67], [3.72, 1.9, 53.32], [0.39, 7.71, 53.32], [2.75, 5.78, 52.12], [1.35, 3.84, 52.12], [0.03, 3.84, 50.09], [4.08, 5.78, 50.09], [2.76, 5.77, 48.04], [1.35, 3.84, 48.04], [0.03, 3.83, 46.0], [4.08, 5.77, 46.0], [2.76, 5.77, 43.95], [1.35, 3.83, 43.95], [0.03, 3.83, 41.9], [4.08, 5.77, 41.9], [2.76, 5.77, 39.85], [1.35, 3.83, 39.85], [0.03, 3.83, 37.8], [4.08, 5.77, 37.8], [2.76, 5.78, 35.75], [1.35, 3.84, 35.76], [0.03, 3.84, 33.71], [4.08, 5.77, 33.71], [2.78, 5.76, 31.65], [1.33, 3.84, 31.65], [3.72, 5.78, 53.32], [0.39, 3.84, 53.32]], "relaxed_positions_A": [[1.41, 3.8, 8.38], [2.72, 5.78, 8.4], [2.72, 1.87, 8.41], [1.35, 7.72, 8.42], [4.11, 1.85, 10.3], [0.01, 3.82, 10.31], [5.47, 7.69, 10.33], [4.1, 5.77, 10.33], [1.37, 7.66, 12.23], [2.73, 1.87, 12.25], [2.74, 5.75, 12.26], [1.37, 3.84, 12.27], [4.1, 5.72, 14.17], [0.0, 7.68, 14.19], [0.0, 3.8, 14.19], [4.1, 1.89, 14.21], [1.37, 3.79, 16.11], [2.74, 5.75, 16.13], [2.74, 1.88, 16.13], [1.37, 7.71, 16.15], [4.1, 1.86, 18.05], [0.0, 3.82, 18.07], [0.0, 7.7, 18.07], [4.1, 5.78, 18.08], [1.37, 7.69, 19.98], [2.74, 1.89, 20.0], [2.74, 5.77, 20.0], [1.37, 3.85, 20.02], [4.1, 5.76, 21.92], [0.0, 7.72, 21.94], [0.0, 3.84, 21.94], [4.1, 1.92, 21.96], [1.37, 3.83, 23.86], [2.74, 5.79, 23.88], [2.74, 1.91, 23.88], [1.37, 7.75, 23.9], [4.1, 1.89, 25.8], [5.47, 3.84, 25.82], [5.47, 7.72, 25.82], [4.11, 5.8, 25.84], [1.37, 7.7, 27.74], [2.73, 1.9, 27.76], [2.73, 5.78, 27.76], [1.37, 3.87, 27.77], [4.09, 5.76, 29.68], [5.46, 7.71, 29.69], [5.46, 3.85, 29.68], [4.13, 1.93, 29.7], [0.53, 3.8, 7.17], [3.62, 5.8, 7.16], [3.58, 1.84, 7.19], [0.48, 7.72, 7.2], [2.76, 1.9, 52.11], [1.36, 7.72, 52.11], [0.03, 7.72, 50.07], [4.08, 1.9, 50.07], [2.77, 1.9, 48.02], [1.35, 7.72, 48.02], [0.03, 7.72, 45.98], [4.09, 1.9, 45.98], [2.77, 1.9, 43.93], [1.35, 7.72, 43.93], [0.03, 7.72, 41.88], [4.09, 1.9, 41.88], [2.77, 1.9, 39.83], [1.35, 7.72, 39.83], [0.03, 7.72, 37.79], [4.09, 1.9, 37.79], [2.76, 1.9, 35.75], [1.35, 7.72, 35.75], [0.03, 7.72, 33.71], [4.09, 1.9, 33.71], [2.77, 1.92, 31.67], [1.37, 7.72, 31.69], [3.72, 1.91, 53.3], [0.39, 7.72, 53.31], [2.76, 5.78, 52.11], [1.36, 3.84, 52.11], [0.03, 3.84, 50.07], [4.08, 5.78, 50.07], [2.77, 5.78, 48.02], [1.35, 3.84, 48.02], [0.03, 3.84, 45.98], [4.09, 5.78, 45.98], [2.77, 5.78, 43.93], [1.35, 3.84, 43.93], [0.03, 3.84, 41.88], [4.09, 5.78, 41.88], [2.77, 5.78, 39.83], [1.35, 3.84, 39.83], [0.03, 3.84, 37.79], [4.09, 5.78, 37.79], [2.76, 5.78, 35.75], [1.36, 3.84, 35.75], [0.03, 3.84, 33.72], [4.09, 5.77, 33.71], [2.77, 5.77, 31.67], [1.33, 3.84, 31.67], [3.72, 5.78, 53.3], [0.39, 3.84, 53.31]], "largest_force_eV_per_A": 0.014}, "notes_on_the_results": {"warnings": ["Alone, the slab of Si₃Ge has states deep in its gap, as a face that isn't fully reconstructed does. Its bare levels, the dipole and the work may therefore be far from a real surface's, and so may the line-up where the crystals hardly bond.", "Alone, the slab of Ge has states deep in its gap, as a face that isn't fully reconstructed does. Its bare levels, the dipole and the work may therefore be far from a real surface's, and so may the line-up where the crystals hardly bond."]}, "run_times": ["structure search with the learned potential PET-MAD and D3 (100 atoms): 206 s on 16 vCPUs (AMD EPYC).", "r²SCAN+rVV10 potentials and edges of a bulk crystal in our DFT code, 2 runs (2 to 4 atoms): 3 to 4 s each on 16 vCPUs (AMD EPYC).", "HSE06 band edges of a bulk crystal in our DFT code, 2 runs (2 to 4 atoms): 4 to 7 s each on 16 vCPUs (AMD EPYC).", "r²SCAN+rVV10 relaxation of a slab in our DFT code, 3 runs (48 to 100 atoms): 39 to 87 s each on 16 vCPUs (AMD EPYC).", "r²SCAN+rVV10 single point of a slab in our DFT code, 3 runs (48 to 100 atoms): 19 to 94 s each on 16 vCPUs (AMD EPYC)."]}